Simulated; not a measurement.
{"formula": "FeVSe4", "space_group": "Cm", "property": "magnetocrystalline anisotropy and orbital moments", "method": {"name": "r²SCAN with spin–orbit coupling, in the projected form, by second variation, summed by tetrahedra, without the spins' canting", "program": "dft", "known_error": "On 20 ferromagnetic metals in our tests, given their measured structures and orders, it had the measured easy direction for 16 and the anisotropy constant within a factor of two for 10, but another order can reverse its sign. r²SCAN has no unique form for spins that can tilt. On 60 random magnets with small cells, in the DFT code but with smearing, older PAW data and coarser k-meshes, the spin–orbit part in its multicollinear form, which we trust less, differed from the projected form's by a median of 21%, and had the other sign for 6."}, "notes": ["These values belong to the calculated collinear order, which may well not be the real one, and another order would have others.", "In the calculated order, spins are opposed in all of the Fe–V pairs at 2.89 Å and in none of the Fe–Fe pairs at 3.36 Å. The real crystal's pattern can be another.", "The anisotropy is for 0 K, and includes the dipolar energy. We haven't tested the orbital moments against measurements.", "An element's sites are numbered as they come in the structure.", "The remaining notes are on the crystal's structure and ground state.", "Without a U, r²SCAN+rVV10 can turn an insulating sulfide or selenide with moments into a metal, as r²SCAN did GaV₄S₈ in our tests, though most such metals had no gap in HSE06 either.", "r²SCAN+rVV10 can give a metal moments that are too large, or that the real one lacks, and can choose the wrong order."], "caution": "Some of these results are doubtful; see the notes after them.", "values": {"anisotropy_constant_MJ_per_m3": 0.17, "anisotropy_energy_meV_per_magnetic_atom": 0.062, "easy_axis": "[−0.62 0 1]", "hard_axis": "b", "direction_is_clear_of_the_k_point_error": false, "spin_magnetisation_T": 0.09, "orbital_moments_μB": {"spins along [−0.62 0 1]": {"Fe": 0.048, "V": -0.003, "Se1": 0.005, "Se2": 0.005, "Se3": -0.002, "Se4": -0.002}, "spins along [0.39 0 1]": {"Fe": 0.053, "V": -0.011, "Se1": -0.005, "Se2": 0.003, "Se3": 0.002, "Se4": 0.005}}}, "structure": {"cell": {"a": 12.999, "b": 3.359, "c": 5.803, "beta": 112.02}, "sites": [["Fe", "2a", 0, 0, 0], ["V", "2a", 0.4899, 0, 0.5878], ["Se", "2a", 0.1, 0, 0.4524], ["Se", "2a", 0.3926, 0, 0.1125], ["Se", "2a", 0.6322, 0, 0.987], ["Se", "2a", 0.8555, 0, 0.5949]], "relaxed_in": "r²SCAN+rVV10", "starting_structure": "a guess, made by putting other elements into another crystal's structure, and relaxing or resizing it with learned potentials"}, "ground_state": {"method": "r²SCAN+rVV10", "program": "dft", "energy_above_hull_meV_per_atom": 45, "magnetic_order": "ferrimagnetic", "kind_of_order_is_decided_in_this_method": false}, "notes_on_the_results": {"notes": ["Spin–orbit coupling is added to the collinear state by second variation. In r²SCAN the spin moments within atomic spheres are Fe 1.81, V −0.77, Se2 −0.05, Se4 0.05 μB. The magnetic atoms are taken to be those of Fe and V.", "The easiest direction comes out as [−0.62 0 1]. Spins along [0.39 0 1] cost 0.062 meV per magnetic atom more, and along b, the hardest, 0.147. The barrier between the first two is K = 0.168 MJ/m³, to within about 0.103 from the k-points and how they are summed. K is too near its error, so which direction is easier isn't settled.", "In meV per magnetic atom, the energy along [0.39 0 1] less that along [−0.62 0 1] is made of +0.139 from spin–orbit coupling in second variation with smearing, −0.076 from removing the smearing and −0.001 from the dipolar fields between the atoms (without a sample's shape). Half the change in each element's spin–orbit energy is Fe +0.033, V −0.002, Se +0.115. That splits what two elements cause together equally between them, and would add up to the first part if second order were exact. The shares leave out what removing the smearing adds, so they are at best a rough guide to which element causes the anisotropy.", "Orbital moments are means over a site's atoms, projected on orthogonalised (Löwdin) atomic orbitals, in second variation, and positive where parallel to the atom's spin.", "The anisotropy field 2|K|/M would be 4.9 T and the hardness 5.32, but no field, magnetic hardness or energy product is given as a value, since K's sign isn't settled.", "The dipolar part is summed over the spin density of the run without spin–orbit coupling. It leaves out each atom's field on itself, taking an atom to be all the points that lie nearest to it.", "In its projected form, r²SCAN sees the spin density only along the direction that is being tested, so a tilt of the spins away from that direction has no exchange field. Symmetry lets the spins cant when they lie along some of these directions. The projected form leaves out the energy of that canting, which can exceed the whole anisotropy, and reverse its sign.", "The finest k-mesh has 10,935 points. The directions' energies are summed on it by tetrahedra, which have no smearing but converge more slowly with the k-mesh. The density, the spin and orbital moments and the elements' shares have a Gaussian smearing of 0.1 eV. The PAW data and the cutoff, of 561 eV, are the defaults of the DFT code.", "The remaining notes are on the crystal's structure and ground state.", "The magnetic order is undecided, since the lowest states are too close to rank with confidence."]}, "run_times": {"this_property": ["r²SCAN single point (6 atoms, 405 k-points, spin-polarised): 60 s on 4 vCPUs (Intel Xeon).", "NumPy and SciPy, dipolar sum over the spin density: 4 s on 4 vCPUs (Intel Xeon).", "r²SCAN single point with force-theorem magnetic anisotropy, continued from the converged state, 2 runs (6 atoms, 405 k-points, spin-polarised): 7.6 min (3,240-point k-mesh for the non-self-consistent bands) and 17 min (10,935-point k-mesh for the non-self-consistent bands) on 4 vCPUs (Intel Xeon).", "Together these used 1.7 vCPU-hours."]}}